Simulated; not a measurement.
{"property": "how strain changes a point defect's energies", "host": "θ-Al2O3", "formula": "Al2O3", "defect": "Hf on a site of Al paired with Mg on a site of Al", "symbol": "Hf_Al–Mg_Al", "method": "Plane-wave PAW DFT, in a supercell of 190 sites with one k-point away from Γ, Gaussian smearing of 0.01 eV and no symmetry, at 0 K and without vibrations, dispersion or spin–orbit coupling. Each charge starts from its own lowest site, structure and spin, which a search of many sites, rebonded shapes and random moves had found in r²SCAN and HSE06, without strain and with an older build. HSE06 relaxed the atoms to 0.005 eV/Å without strain, and to 0.01 at each strain of the series. DD-r²SCAN, r²SCAN and HSEsol each moved the atoms again, without strain. Each method has its own lattice and elastic constants, and its cutoff's middle is 510 eV in HSE06, 570 eV in DD-r²SCAN, 570 eV in r²SCAN and 570 eV in HSEsol. DD-r²SCAN is a dielectric-dependent global hybrid on r²SCAN, whose 33.2% of exact exchange is the inverse of r²SCAN's optical permittivity. Each relaxed cell was searched for lower electronic states, with an open shell's net spin held. A strained one starts from the unstrained structure and magnetic order, so another form may come lower under strain. Dipoles come from the stress less the perfect supercell's, averaged over the defect's own symmetry. Charged formation energies have Kumagai and Oba's correction, with r²SCAN's static permittivity and its slope in the strain. Their dipoles take the band edge's own slope, in place of the program's estimated offset.", "known_error": "Against measurements, and as a share of their mean size, HSE06 missed the volumes of 12 dopants in Si, Ge, GaAs and diamond by 20% on average, the pressure shifts of 16 levels in Si, Ge, GaAs and InP by 19%, and the traceless dipoles of 6 defects in Si and diamond by 26%, with every clear sign right. Most of those levels' shifts are largely the band's own. No other host was checked, and so no oxide or nitride.", "definitions": "Strain and stress are positive in tension. The conventional cell's a lies along x and its b in the plane of x and y, and tensors are listed as xx, yy, zz, yz, xz and xy. The elastic dipole is minus the formation energy's slope in the strain, with the atoms' chemical potentials fixed. The relaxation volume is that energy's slope in the pressure, where 1 Å³ is 6.24 meV/GPa. It's the crystal's change of volume at a fixed number of sites. An atom's listed neighbours are only its nearest, and may leave out bonds that are over about a tenth longer. A charged defect's values depend on where its electrons go, and have the Fermi level tied to the valence band's top unless they name the conduction band. Where a strain splits either edge, dipoles and slopes take its mean, while the series takes the highest valence state and the lowest conduction one. Under biaxial strain the crystal is a film on the named plane with a free face, and under uniaxial stress a bar along the named direction with free sides, both by linear elasticity. The values hold only for the printed form and its copies under the host's symmetry. Any form on an unlike site or along an unlike bond wasn't strained, though it can lie close in energy and have slopes of the other sign.", "notes": ["By the search it can also take the charge -2, at which it wasn't strained.", "All the methods share a supercell and k-point that needn't have the host's symmetry. Where an unpaired electron has nearly equal orbitals to choose from, that can pick one or turn the dipole.", "r²SCAN has no value for the charge +1, since a carrier spread over the supercell."], "host_crystal": {"space_group": "C2/m", "a_b_c_Å": {"HSE06": [11.802, 2.908, 5.615], "DD-r²SCAN": [11.706, 2.886, 5.578], "r²SCAN": [11.809, 2.91, 5.621], "HSEsol": [11.719, 2.894, 5.59]}, "β_in_HSE06_degrees": 104.1, "volume_per_atom_Å3": {"HSE06": 9.35, "DD-r²SCAN": 9.14, "r²SCAN": 9.37, "HSEsol": 9.19}, "bulk_modulus_GPa": {"HSE06": 203, "DD-r²SCAN": 219, "r²SCAN": 203, "HSEsol": 208}, "elastic_constants_in_HSE06_GPa": {"C11": 295, "C12": 123, "C13": 148, "C15": -30, "C22": 427, "C23": 72, "C25": 16, "C33": 443, "C35": 16, "C44": 81, "C46": 23, "C55": 112, "C66": 132}, "band_gap_eV": {"HSE06": 6.6, "DD-r²SCAN": 8.9, "r²SCAN": 5.57, "HSEsol": 6.65}, "gap_under_pressure_meV_per_GPa": {"HSE06": 45.4, "DD-r²SCAN": 45.2, "r²SCAN": 44.9, "HSEsol": 44.7}, "dipole_to_add_per_unit_charge_for_the_conduction_band_in_HSE06_eV": [8.7, 9.1, 10.5, 0.0, -1.7, 0.0]}, "states": [{"charge": 1, "net_spin_μB": 1, "structure_in_HSE06": {"point_group_within_0.04_Å": "1", "in_words": "One Mg has 6 O at 1.97 to 2.08 Å, and lies on a site of Al, which in the perfect crystal has 6 neighbours at a mean 1.92 Å. One Hf has 6 O at 1.96 to 2.16 Å, and lies on a site of Al, which in the perfect crystal has 6 neighbours at a mean 1.92 Å. The largest moments, in μB, are 0.73 on O.", "nearest_atoms_Å": ["Mg 0.01 -1.47 -0.07", "Hf -0.01 1.47 0.07", "O -0.43 -0.02 1.28", "O 1.91 -1.41 0.40", "O 1.99 1.49 0.39", "O -0.37 3.10 1.21", "O 0.11 -3.01 -1.40", "O -1.94 -1.45 -0.68", "O 0.10 0.06 -1.48", "O -0.32 -3.05 1.24", "O -1.98 1.51 -0.66", "O 0.11 3.04 -1.41"]}, "Bader_charges_and_volumes_in_HSE06": "Mg +1.75 e and 4.3 Å³; Hf +2.75 e and 9.4 Å³; the perfect host's Al +2.58 e and 3.3 Å³; the perfect host's O -1.72 e and 13.4 Å³", "elastic_dipole_eV": {"HSE06": [19.6, 23.7, 22.5, 1.0, 3.6, 0.4], "DD-r²SCAN": [21.3, 25.5, 24.0, 1.1, 3.7, 0.4], "HSEsol": [19.1, 23.4, 22.1, 0.9, 3.4, 0.4]}, "relaxation_volume_Å3": {"HSE06": 17.1, "DD-r²SCAN": 17.1, "HSEsol": 16.4}, "relaxation_volume_with_the_Fermi_level_at_the_conduction_band_Å3": {"HSE06": 24.4, "DD-r²SCAN": 24.3, "HSEsol": 23.6}, "slopes_of_the_formation_energy": {"meV_per_%_of_biaxial_strain": {"(0 0 1)": {"HSE06": -327, "DD-r²SCAN": -353, "HSEsol": -314}}, "meV_per_%_of_strain_under_uniaxial_stress": {"[1 0 0]": {"HSE06": -81, "DD-r²SCAN": -89, "HSEsol": -76}}}}, {"charge": 0, "net_spin_μB": 0, "structure_in_HSE06": {"point_group_within_0.1_Å": "1", "in_words": "One Mg has 6 O at 1.96 to 2.17 Å and 1 Al at 2.83 Å, and lies on a site of Al, which in the perfect crystal has 6 neighbours at a mean 1.92 Å. One Hf has 6 O at 1.95 to 2.17 Å, and lies on a site of Al, which in the perfect crystal has 6 neighbours at a mean 1.92 Å.", "nearest_atoms_Å": ["Mg -0.01 -1.49 -0.03", "Hf 0.01 1.49 0.03", "O -0.44 0.04 1.25", "O -0.40 -3.00 1.16", "O 1.94 -1.36 0.34", "O 2.00 1.52 0.36", "O -0.35 3.13 1.17", "O 0.11 -2.96 -1.45", "O -1.94 -1.38 -0.74", "O 0.10 0.09 -1.51", "O -1.97 1.55 -0.69", "O 0.12 3.08 -1.45", "Al -0.03 -4.32 -0.04"]}, "Bader_charges_and_volumes_in_HSE06": "Mg +1.75 e and 4.3 Å³; Hf +2.75 e and 9.4 Å³", "elastic_dipole_eV": {"HSE06": [18.7, 21.9, 20.4, 0.3, 1.5, 0.3], "DD-r²SCAN": [19.7, 23.3, 21.6, 0.4, 1.5, 0.4], "r²SCAN": [18.4, 21.5, 19.8, 0.3, 1.5, 0.3], "HSEsol": [18.3, 21.7, 20.3, 0.3, 1.2, 0.3]}, "relaxation_volume_Å3": {"HSE06": 15.9, "DD-r²SCAN": 15.6, "r²SCAN": 15.6, "HSEsol": 15.3}, "slopes_of_the_formation_energy": {"meV_per_%_of_biaxial_strain": {"(0 0 1)": {"HSE06": -306, "DD-r²SCAN": -323, "r²SCAN": -303, "HSEsol": -294}}, "meV_per_%_of_strain_under_uniaxial_stress": {"[1 0 0]": {"HSE06": -75, "DD-r²SCAN": -79, "r²SCAN": -75, "HSEsol": -70}}}}, {"charge": -1, "net_spin_μB": 1, "structure_in_HSE06": {"point_group_within_0.04_Å": "1", "in_words": "One Mg has 6 O at 1.97 to 2.18 Å, and lies on a site of Al, which in the perfect crystal has 6 neighbours at a mean 1.92 Å. One Hf has 6 O at 2.05 to 2.27 Å, and lies 0.24 Å from a site of Al, which in the perfect crystal has 6 neighbours at a mean 1.92 Å. The host's other largest moves are O by 0.35 Å and O by 0.34 Å. The largest moments, in μB, are 0.44 on Hf.", "nearest_atoms_Å": ["Mg -0.81 -0.74 -1.13", "Hf 0.81 0.74 1.13", "O -2.75 -0.71 -1.47", "O -0.42 -2.31 -2.29", "O -0.41 0.88 -2.26", "O 0.50 -1.03 2.11", "O 1.11 -0.83 -0.39", "O 2.86 0.76 1.32", "O 0.54 2.54 2.10", "O -1.07 0.87 0.31", "O -0.95 -2.32 0.30", "O 1.03 2.34 -0.46"]}, "Bader_charges_and_volumes_in_HSE06": "Mg +1.75 e and 4.4 Å³; Hf +2.31 e and 11.5 Å³", "elastic_dipole_eV": {"HSE06": [21.0, 27.3, 16.5, -0.3, 1.5, -0.8], "DD-r²SCAN": [21.9, 29.2, 17.3, -0.4, 1.7, -0.9], "r²SCAN": [20.8, 26.7, 15.9, -0.3, 1.8, -0.8], "HSEsol": [20.6, 27.0, 16.5, -0.3, 1.4, -0.8]}, "relaxation_volume_Å3": {"HSE06": 17.2, "DD-r²SCAN": 16.8, "r²SCAN": 16.9, "HSEsol": 16.6}, "relaxation_volume_with_the_Fermi_level_at_the_conduction_band_Å3": {"HSE06": 9.9, "DD-r²SCAN": 9.6, "r²SCAN": 9.7, "HSEsol": 9.4}, "slopes_of_the_formation_energy": {"meV_per_%_of_biaxial_strain": {"(0 0 1)": {"HSE06": -403, "DD-r²SCAN": -427, "r²SCAN": -400, "HSEsol": -391}}, "meV_per_%_of_strain_under_uniaxial_stress": {"[1 0 0]": {"HSE06": -97, "DD-r²SCAN": -100, "r²SCAN": -99, "HSEsol": -94}}}}], "levels": [{"transition": "(+1/0)", "above_the_valence_band_eV": {"HSE06": 0.16, "DD-r²SCAN": 1.29, "HSEsol": 0.09}, "growth_of_its_distance_from_the_valence_band_meV_per_GPa": {"HSE06": -8, "DD-r²SCAN": -9, "HSEsol": -7}, "growth_of_its_distance_from_the_conduction_band_meV_per_GPa": {"HSE06": 53, "DD-r²SCAN": 54, "HSEsol": 52}}, {"transition": "(0/-1)", "notes": ["These charges' lowest forms are different centres, on unlike sites, along unlike axes or with their parts exchanged. So this level and its shifts hold only if the defect can move from one to the other."], "above_the_valence_band_eV": {"HSE06": 6.16, "DD-r²SCAN": 7.38, "r²SCAN": 5.26, "HSEsol": 6.18}, "growth_of_its_distance_from_the_valence_band_meV_per_GPa": {"HSE06": 8, "DD-r²SCAN": 7, "r²SCAN": 8, "HSEsol": 8}, "growth_of_its_distance_from_the_conduction_band_meV_per_GPa": {"HSE06": 38, "DD-r²SCAN": 38, "r²SCAN": 37, "HSEsol": 37}}], "agreement_of_the_methods": "Each of the defect's volumes and slopes has 3 to 4 methods. Of the 15 that aren't close to zero, they agree on every sign, and their range is a median 7% of the largest size. They agree on the order of the charges' volumes.", "series_in_HSE06": {"hydrostatic_pressure": {"volume_change_%": [-1.5, 0.0, 1.5], "pressure_GPa": [3.14, 0.0, -2.96], "band_gap_eV": [6.74, 6.601, 6.464], "charge_+1": {"change_in_formation_energy_meV": [326, 0, -323], "the_same_at_the_conduction_band_meV": [466, 0, -459], "mean_distance_from_Mg_to_its_6_nearest_O_Å": [2.027, 2.039, 2.052], "mean_distance_from_Hf_to_its_6_nearest_O_Å": [2.054, 2.061, 2.067]}, "charge_0": {"change_in_formation_energy_meV": [305, 0, -300], "mean_distance_from_Mg_to_its_6_nearest_O_Å": [2.034, 2.047, 2.06], "mean_distance_from_Hf_to_its_6_nearest_O_Å": [2.054, 2.06, 2.066]}, "charge_-1": {"change_in_formation_energy_meV": [329, 0, -325], "mean_distance_from_Mg_to_its_6_nearest_O_Å": [2.046, 2.059, 2.072], "mean_distance_from_Hf_to_its_6_nearest_O_Å": [2.108, 2.116, 2.123]}, "(+1/0)_above_the_valence_band_eV": [0.136, 0.157, 0.18], "(0/-1)_between_different_centres_above_the_valence_band_eV": [6.18, 6.156, 6.132]}, "biaxial_strain_on_(0 0 1)": {"strain_%": [-2.0, -1.0, 0.0, 1.0, 2.0], "stress_GPa": [-8.42, -4.26, 0.0, 4.25, 8.42], "volume_change_per_unit_strain": 1.5, "band_gap_eV": [6.832, 6.719, 6.601, 6.475, 6.341], "rise_of_the_valence_top_beyond_its_mean_slope_meV": [-4, 0, 0, 0, -1], "charge_+1": {"change_in_formation_energy_meV": [634, 323, 0, -326, -654], "the_same_at_the_conduction_band_meV": [865, 441, 0, -452, -914], "mean_distance_from_Mg_to_its_6_nearest_O_Å": [2.017, 2.028, 2.039, 2.051, 2.064], "mean_distance_from_Hf_to_its_6_nearest_O_Å": [2.049, 2.054, 2.061, 2.067, 2.074]}, "charge_0": {"change_in_formation_energy_meV": [593, 303, 0, -308, -618], "mean_distance_from_Mg_to_its_6_nearest_O_Å": [2.024, 2.035, 2.047, 2.059, 2.073], "mean_distance_from_Hf_to_its_6_nearest_O_Å": [2.049, 2.054, 2.06, 2.067, 2.073]}, "charge_-1": {"change_in_formation_energy_meV": [792, 399, 0, -404, -811], "mean_distance_from_Mg_to_its_6_nearest_O_Å": [2.031, 2.045, 2.059, 2.074, 2.09], "mean_distance_from_Hf_to_its_6_nearest_O_Å": [2.096, 2.106, 2.116, 2.125, 2.135]}, "(+1/0)_above_the_valence_band_eV": [0.116, 0.137, 0.157, 0.176, 0.194], "(0/-1)_between_different_centres_above_the_valence_band_eV": [6.356, 6.253, 6.156, 6.061, 5.963]}, "uniaxial_stress_along_[1 0 0]": {"strain_%": [-1.0, 0.0, 1.0], "stress_GPa": [-2.06, 0.0, 2.1], "volume_change_per_unit_strain": 0.44, "band_gap_eV": [6.627, 6.601, 6.574], "charge_+1": {"change_in_formation_energy_meV": [79, 0, -80], "the_same_at_the_conduction_band_meV": [106, 0, -107], "mean_distance_from_Mg_to_its_6_nearest_O_Å": [2.037, 2.039, 2.042], "mean_distance_from_Hf_to_its_6_nearest_O_Å": [2.059, 2.061, 2.062]}, "charge_0": {"change_in_formation_energy_meV": [74, 0, -75], "mean_distance_from_Mg_to_its_6_nearest_O_Å": [2.044, 2.047, 2.05], "mean_distance_from_Hf_to_its_6_nearest_O_Å": [2.059, 2.06, 2.062]}, "charge_-1": {"change_in_formation_energy_meV": [98, 0, -97], "mean_distance_from_Mg_to_its_6_nearest_O_Å": [2.056, 2.059, 2.062], "mean_distance_from_Hf_to_its_6_nearest_O_Å": [2.114, 2.116, 2.117]}, "(+1/0)_above_the_valence_band_eV": [0.152, 0.157, 0.162], "(0/-1)_between_different_centres_above_the_valence_band_eV": [6.18, 6.156, 6.134]}}, "run_times": ["HSE06 relaxation and search for lower states of the perfect supercell, in the DFT code (190 atoms): 25 s on one H200.", "HSE06 relaxation and search for lower states, in the DFT code, 3 runs (190 atoms): 34 to 39 s each on one H100.", "HSE06 relaxations and searches for lower states under strain of the perfect supercell, in the DFT code, 3 runs (190 atoms): 43 to 73 s each on one H200.", "HSE06 relaxations and searches for lower states under strain, in the DFT code, 3 runs (190 atoms): 165 to 226 s each on one H100.", "DD-r²SCAN relaxation and search for lower states of the perfect supercell, in the DFT code (190 atoms): 34 s on one H200.", "DD-r²SCAN relaxation and search for lower states, in the DFT code, 3 runs (190 atoms): 39 to 58 s each on one H100.", "r²SCAN relaxation and search for lower states of the perfect supercell, in the DFT code (190 atoms): 121 s on 8 vCPUs (AMD EPYC).", "r²SCAN relaxation and search for lower states, in the DFT code, 3 runs (190 atoms): 240 to 290 s each on 8 vCPUs (AMD EPYC 9755).", "HSEsol relaxation and search for lower states of the perfect supercell, in the DFT code (190 atoms): 33 s on one H200.", "HSEsol relaxation and search for lower states, in the DFT code, 3 runs (190 atoms): 46 to 55 s each on one H100."]}